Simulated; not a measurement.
{"property": "nucleation of a metal on a surface: a small cluster, flat against heaped", "metal": "Sb", "atoms": 6, "substrate": "TiN(111), with a full layer of O in the places of the next N", "series": ["Sb clusters on TiN(111), with a full layer of O in the places of the next N, by the number of atoms", "Clusters of 6 atoms on TiN(111), with a full layer of O in the places of the next N, by the metal", "Clusters of 6 Sb atoms, by the substrate"], "slab": "The slab was cut from the bulk crystal, with 7 atomic layers, of which 4 are Ti. The lowest 3 are held at the bulk's places. A held layer of O covers its back. Its cell has 108 atoms. The full, ordered layer is an idealised ending.", "method": "Plane-wave PAW DFT, with a dipole correction, a 3×3 k-mesh and 0.15 eV of Gaussian smearing, from which the energies are extrapolated to none. r²SCAN+rVV10 (cutoff 570 eV) chose the structures. RPBE (510 eV) and PBEsol (510 eV) relaxed those again wherever they give a value, with no wider search. All are on r²SCAN+rVV10's lattice. In the DFT code each final energy had a search for lower electronic states with collinear spins, which doesn't try every magnetic order. There is no spin–orbit, zero-point or thermal term, and no vibrations were calculated. The free atom is in each method's lowest state, which needn't be the real atom's.", "search": "The learned potentials PET-MAD-S v1.6.0 and PET-OMat-S v1.0.0 (with D3) and a third one relaxed 506 random, grown and altered starts, and any that split or came within 4.3 Å of its periodic image was dropped. r²SCAN+rVV10 at 450 eV on a 2×2 k-mesh shifted off Γ began to relax 18 of their low structures, and went on with 8, of which 3 had the full settings. A potential also chose some of the relaxations' steps, but every structure here ends on DFT's own forces (at most 0.06 eV/Å, or 0.08 in the other relaxed methods).", "definitions": "A cluster is heaped if an atom sits on top of others, or stands over 1.2 Å above one and clearly further from the slab, so an upright one counts. Any other is called flat, and can be tilted, puckered or even three-dimensional. Either may be a saddle. One under which a bond of the slab has parted counts apart, as reacted. Reactions, alloying and defects weren't searched for. But for their difference, the energies are of the lower of flat and heaped, and a positive binding is a gain.", "known_errors": "This method missed our own marks against measurements. In r²SCAN+rVV10, dimers' binding on metals had a median error of 47% (0.09 eV; always guessing the measured median gives 34%), too strong in 6 of 14, with the right sign in 10 of 11 changes over 0.1 eV. Lone atoms' binding, nearly all on metals, had a median error of 26% (0.53 eV; always guessing the measured median gives 15%), too strong in 21 of 26, with the right sign in 48 of 62 changes over 0.1 eV. Whether the flat cluster of six is the lower gave the observed wetting in 50 of 59 pairs, and wrongly said 'wets' in 9 and 'does not wet' in 0, while guessing that metals alone are wetted gets 50. No nitride, silica or passivated face was among these. A search of twice the effort from another seed, on 25 random pairs of this sort, ended over 0.1 eV lower for 8 of 129 structures and as much higher for 1 (by at most 1.2 eV, or 11% of that one's binding against free atoms). It found 6 forms that the first hadn't, and missed 3. With a denser mesh (and a metal one layer thicker) or a wider sheet, the binding per atom of 12 clusters of four against free atoms moved by at most 0.09 eV (2%). Heaped less flat moved by at most 0.11 eV (10% of its mean size), but for one case whose new search missed the lowest heap, by 2.0 eV.", "note": "Its flat form's atoms differ in height by 1.0 Å, so that form isn't a level layer.", "energies_eV": {"heaped less flat, for the whole cluster (positive if flat is lower)": {"r²SCAN+rVV10": -1.88, "PBEsol": -1.84}, "binding per atom, against lone adatoms": {"r²SCAN+rVV10": 1.8, "RPBE": 1.75, "PBEsol": 1.67}, "binding of the last atom, against a lone adatom": {"r²SCAN+rVV10": 1.74, "RPBE": 1.31, "PBEsol": 1.62}, "binding per atom, against free atoms": {"r²SCAN+rVV10": 2.44, "RPBE": 1.98, "PBEsol": 2.71}, "binding against two clusters, of 4 and 2 atoms": {"r²SCAN+rVV10": 1.61, "RPBE": 0.86, "PBEsol": 1.65}, "binding against two clusters, of 3 and 3 atoms": {"r²SCAN+rVV10": 1.3, "RPBE": 1.04, "PBEsol": 1.33}}, "agreement_on_the_sign": {"heaped less flat, for the whole cluster (positive if flat is lower)": "all 2 methods agree", "binding per atom, against lone adatoms": "all 3 methods agree"}, "changes_of_form": ["In RPBE the flat cluster became heaped."], "structures_in_r²SCAN+rVV10": {"surface_cell_ang": [[10.35, 0.0], [-5.17, 8.96]], "flat": {"shape": "planar", "raised_atoms": 0, "distances_between_neighbours_ang": [2.72, 2.72, 2.77, 2.77, 2.82, 3.15, 3.16, 3.56, 3.56], "each_atom's_nearest_in_the_slab_ang": ["O 3.17", "O 2.18", "O 2.15", "O 3.34", "O 2.19", "O 3.37"], "heights_over_the_clean_slab's_highest_atom_but_H_ang": [3.19, 2.22, 2.34, 3.24, 2.22, 3.25], "largest_move_of_a_slab_atom_but_H_ang": 0.19, "bader_charge_e": 1.56, "atoms'_Hirshfeld_moments_muB": [0.0, 0.0, 0.0, 0.0, 0.0, 0.0], "moment_of_the_cell_muB": 0.0, "work_function_eV": 4.53, "binding_within_the_cluster_lifted_off_and_frozen_eV": 10.64, "binding_of_that_frozen_cluster_to_the_slab_eV": 2.11, "distance_to_its_periodic_image_ang": 4.4, "atoms_from_its_middle_ang": ["Sb 0.00 -0.74 0.45", "Sb -2.99 0.94 -0.52", "Sb 0.00 1.95 -0.41", "Sb -2.64 -1.56 0.49", "Sb 2.98 0.95 -0.52", "Sb 2.65 -1.54 0.51"], "nearest_slab_atoms_ang": ["O 0.01 1.97 -2.56", "O -2.60 0.53 -2.63", "O 2.62 0.53 -2.64", "O 0.01 -0.98 -2.71", "O -5.16 2.01 -2.75", "O -2.59 -2.48 -2.72", "O 2.59 -2.48 -2.73", "O 2.60 3.49 -2.72", "O -2.58 3.49 -2.72"]}, "heaped": {"shape": "three-dimensional", "raised_atoms": 1, "distances_between_neighbours_ang": [2.8, 2.8, 2.8, 2.82, 2.82, 2.91, 2.92, 2.96, 3.55, 3.59], "each_atom's_nearest_in_the_slab_ang": ["O 3.20, O 3.43", "O 2.85", "O 2.12", "O 3.21", "O 4.89", "O 2.13"], "heights_over_the_clean_slab's_highest_atom_but_H_ang": [2.96, 2.85, 2.27, 3.0, 4.83, 2.27], "largest_move_of_a_slab_atom_but_H_ang": 0.16, "bader_charge_e": 1.5, "atoms'_Hirshfeld_moments_muB": [0.0, 0.0, 0.0, 0.0, 0.0, 0.0], "moment_of_the_cell_muB": 0.0, "work_function_eV": 4.21, "binding_within_the_cluster_lifted_off_and_frozen_eV": 12.25, "binding_of_that_frozen_cluster_to_the_slab_eV": 2.37, "distance_to_its_periodic_image_ang": 5.6, "atoms_from_its_middle_ang": ["Sb -0.88 -2.10 -0.07", "Sb 1.88 1.07 -0.18", "Sb -0.52 2.42 -0.76", "Sb -2.25 0.34 -0.03", "Sb -0.03 -0.04 1.80", "Sb 1.80 -1.68 -0.76"], "nearest_slab_atoms_ang": ["O -0.63 2.57 -2.88", "O 1.92 -1.85 -2.88", "O 1.95 1.11 -3.02", "O -0.64 -3.37 -3.00", "O -3.22 1.09 -3.00"]}}, "lone_adatom": {"binding_against_the_free_atom_eV": {"r²SCAN+rVV10": 0.64, "RPBE": 0.23, "PBEsol": 1.04}, "in_r²SCAN+rVV10": {"each_atom's_nearest_in_the_slab_ang": ["O 2.05, O 2.05"], "heights_over_the_clean_slab's_highest_atom_but_H_ang": [1.72], "largest_move_of_a_slab_atom_but_H_ang": 0.23, "bader_charge_e": 1.3, "atoms'_Hirshfeld_moments_muB": [0.8], "moment_of_the_cell_muB": 0.9, "work_function_eV": 4.32}}, "free_atom's_unpaired_electrons": {"r²SCAN+rVV10": 3.0, "RPBE": 3.0, "PBEsol": 3.0}, "clean_slab_in_r²SCAN+rVV10": {"work_function_eV": 5.64}, "other_runs": "Those of the lone adatom, the clean slab and the other references are in this pair's record of two atoms, and each smaller cluster's in its own.", "run_times": ["relaxations with a learned potential, and not DFT, 5 runs (114 atoms): 1 to 31 s each on one shared H100.", "search for a cluster's structures on the learned potential PET-MAD-S v1.6.0 (114 atoms): 668 s on 8 vCPUs (AMD EPYC).", "search for a cluster's structures on the learned potential PET-OMat-S v1.0.0 (114 atoms): 597 s on 8 vCPUs (AMD EPYC).", "r²SCAN+rVV10 points of a first look at a cluster, in the DFT code, 10 runs (114 atoms): 88 to 373 s each on 8 vCPUs (AMD EPYC, AMD EPYC 9755, Intel Xeon).", "r²SCAN+rVV10 points of a first look at a cluster (first steps chosen on PET-OMat-S v1.0.0, corrected to them), in the DFT code, 5 runs (114 atoms): 98 to 199 s each on 8 vCPUs (AMD EPYC, AMD EPYC 9755, Intel Xeon).", "r²SCAN+rVV10 points of a first look at a cluster (first steps chosen on PET-MAD-S v1.6.0, corrected to them), in the DFT code, 3 runs (114 atoms): 121 to 157 s each on 8 vCPUs (AMD EPYC 9755, Intel Xeon).", "r²SCAN+rVV10 points that relax a cluster (first steps chosen on PET-OMat-S v1.0.0, corrected to them), in the DFT code, 2 runs (114 atoms): 140 to 204 s each on 8 vCPUs (AMD EPYC, Intel Xeon).", "r²SCAN+rVV10 points that relax a cluster (first steps chosen on PET-MAD-S v1.6.0, corrected to them), in the DFT code (114 atoms): 62 s on 8 vCPUs (AMD EPYC).", "r²SCAN+rVV10 points that relax a cluster, with the search for lower states, in the DFT code, 2 runs (114 atoms): 443 to 491 s each on 32 vCPUs (AMD EPYC).", "r²SCAN+rVV10 points that relax a cluster, with the search for lower states (first steps chosen on PET-MAD-S v1.6.0, corrected to them), in the DFT code (114 atoms): 665 s on 32 vCPUs (AMD EPYC).", "RPBE points that relax a cluster, with the search for lower states, in the DFT code (114 atoms): 381 s on 32 vCPUs (AMD EPYC).", "PBEsol points that relax a cluster, with the search for lower states, in the DFT code (114 atoms): 177 s on 32 vCPUs (AMD EPYC).", "r²SCAN+rVV10 single points of a cluster lifted off its slab, with the search for lower states, in the DFT code, 2 runs (6 atoms): 241 to 331 s each on 8 vCPUs (Intel Xeon).", "RPBE points that relax a cluster, with the search for lower states (first steps chosen on PET-MAD-S v1.6.0, corrected to them), in the DFT code (114 atoms): 404 s on 32 vCPUs (Intel Xeon).", "PBEsol points that relax a cluster, with the search for lower states (first steps chosen on PET-MAD-S v1.6.0, corrected to them), in the DFT code (114 atoms): 242 s on 32 vCPUs (AMD EPYC)."]}